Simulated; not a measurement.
{"material": "Fm-3m Au(111) on Pnma YF₃(010)", "family": "metals on semiconductors and insulators", "design": {"substrate": "YF3", "film": "Au", "fit": 1}, "method": "One abrupt interface between two stoichiometric slabs in vacuum, at 0 K, with the film strained to the substrate. Indices are on the axes of each space group's standard setting. Each crystal was relaxed beforehand in r²SCAN+rVV10 in VASP. The learned potential PET-MAD ranked its faces and endings, and with D3 chose the arrangement, and but for magnetic metals and some other magnets set the film's thinning and inner displacements and each slab's far face, which DFT holds as they are. r²SCAN+rVV10 in our DFT code (PAW, 480 eV, dipole correction) relaxed up to 6 Å on each side of the interface, and the same atoms of each slab alone, for up to three pairs of endings. The values are those of the pair with the highest work of separation less the cost of its two cuts, which is the potential's less what the bare slabs gain in DFT. Band edges are those of the unstrained bulk crystals in HSE06, plus any spin–orbit shift from r²SCAN in VASP, lined up by the atoms' potentials in each slab's middle, and followed to the interface along any field there.", "check_against_measurements": {"summary": "The barriers were compared with published measurements on 249 pairs, whatever face was measured and with a pair's two barriers related by its measured gap, and were 0.45 eV off for electrons and 0.53 for holes (root mean square), with the largest misses on wide gaps. Their differences between two substrates under one metal beat predicting none, though for electrons only narrowly without the gaps of over 5 eV, but those between two metals on one substrate didn't: they were 0.44 eV off against 0.38, though 70% of those measured at 0.2 eV or more had the right sign. The works were compared with those of 62 pairs, mostly from liquid drops on ceramics or glass and then raised by 28% (the median by which the solid metals' calculated surface energies exceed their liquids' measured surface tensions), and were 0.76 J/m² too high on average, most of all on nitrides, SiC and diamond, and their differences were worse than predicting none (1.04 against 0.54 J/m²). The dipole is unchecked. Where two metals' barriers were calculated to differ by 0.65 eV or more, the measured difference was typically a third of that, so a ranking of metals is the calculation's, and may not hold in real contacts. The 25 electron barriers that were calculated at 0.6 eV or less, with 1.5 eV or more for holes, were 0.5 eV too low on average. About a fifth of the library was added after this comparison: most of its magnets, ordered alloys and semimetals, every crystal of over 24 atoms, and those with Pr, Nd or a noble gas. Eleven electron barriers with those metals, seven of them Cr's, were then 0.77 eV off, or 0.43 without Cr on BN, which was 2.2 eV too low. Three more were stopped unfinished.", "properties": {"electron barrier": {"bar": "missed, with an error in a change of substrate of 0.63 eV, against a bar of 0.40 and 1.31 for predicting no change", "least_change_taken_as_resolved": "0.65 eV"}, "hole barrier": {"bar": "missed, with an error in a change of substrate of 0.80 eV, against a bar of 0.40 and 1.71 for predicting no change", "least_change_taken_as_resolved": "0.8 eV"}}, "failed": {"a barrier's change between two metals on one substrate": "an error of 0.44 eV, against a bar of 0.40 and 0.38 for predicting no change", "work of separation": "an error in a change of 1.04 J/m², against a bar of 0.45 and 0.54 for predicting no change"}}, "warnings": ["Nothing tests how far the two crystals would react in time, or whether this interface could be grown. Other faces, endings or oxygen contents can give very different values."], "caution": "Some of these results are doubtful; see the notes after them.", "substrate": {"formula": "YF3", "space_group": "Pnma", "lattice_lengths_A": [6.37, 6.835, 4.34], "face": "(010)", "cells_in_the_ending": 1, "outer_planes_before_relaxing": "F₂, Y₂F₂ at 1.3 Å, F₂ at 2.6 Å", "on_the_relaxed_bare_face": "each element's outermost atom lies at a depth of 0.0 Å for F and 1.3 Å for Y", "hse06_gap_eV": 10.31, "r2scan_rvv10_gap_without_spin_orbit_coupling_eV": 8.72, "spin_orbit_coupling_included": true, "bare_ionisation_energy_eV": 10.79, "bare_electron_affinity_eV": 0.48}, "film": {"formula": "Au", "space_group": "Fm-3m", "lattice_lengths_A": [4.112, 4.112, 4.112], "face": "(111)", "cells_in_the_ending": 1, "outer_planes_before_relaxing": "Au, Au at 2.4 Å", "note": "The lattice lengths are the unstrained crystal's, and the bare levels the strained film's.", "bare_work_function_eV": 5.22}, "fit": "11 cells of Au(111) on 3 of YF₃(010), with [2-31] along [101], in 82.9 Å² and 199 atoms; the film is strained by +3.0% and +0.0% in the plane and −2.0% along its normal", "values": {"electron_barrier_eV": 4.34, "hole_barrier_eV": 5.98, "work_of_separation_J_per_m2": 0.38, "shortest_distance_across_A": 2.68, "interface_dipole_eV": 0.4}, "standard_errors": {}, "definitions": {"electron_barrier_eV": "The substrate's conduction edge less the Fermi level.", "hole_barrier_eV": "The Fermi level less the substrate's valence edge.", "work_of_separation_J_per_m2": "The energy to part the interface into two relaxed slabs, with the film still strained.", "shortest_distance_across_A": "The shortest distance between an atom of the substrate and one of the film.", "interface_dipole_eV": "How far joining raises the film's levels against the substrate's, from where a common vacuum level puts them."}, "search": ["the learned potential PET-MAD, with D3's dispersion, relaxed 32 placings, and has a work of separation of 0.38 J/m² for this one", "YF₃ ends, before relaxing and in one cell of its face, in F₂, Y₂F₂ at 1.3 Å, F₂ at 2.6 Å"], "other_endings": [], "bonding": "shortest distance across 2.68 Å (Au–F, the film's atom first); contacts within 1.17 times their covalent radii and 0.7 Å of both atoms' shortest: none", "structure": {"cell_A": [[4.34, 6.37, 0.0], [-8.679, 6.37, 0.0], [0.0, 0.0, 44.8]], "symbols": "F F Y Y F F F F F F Y Y F F F F F F Y Y F F F F F F Y Y F F F F F F Y Y F F F F F F Y Y F F F F F F Y Y F F F F F F Y Y F F F F F F Y Y F F F F F F Y Y F F F F F F Y Y F F F F F F Y Y F F F F F F Y Y F F F F F F Y Y F F F F F F Y Y F F F F F F Y Y F F F F F F Y Y F F F F F F Y Y F F F F Au Au Au Au Au Au Au Au Au Au Au Au Au Au Au Au Au Au Au Au Au Au Au Au Au Au Au Au Au Au Au Au Au Au Au Au Au Au Au Au Au Au Au Au Au Au Au Au Au Au Au Au Au Au Au", "substrate_atoms": 144, "positions_from_the_learned_potential_A": [[-1.57, 10.56, 6.58], [-0.6, 7.38, 6.58], [-4.68, 5.56, 7.85], [-1.83, 8.74, 7.85], [-3.89, 9.69, 7.8], [-2.61, 6.5, 7.8], [-0.55, 7.42, 9.16], [-1.62, 10.61, 9.16], [-3.82, 11.7, 10.0], [-2.69, 8.51, 10.0], [-4.07, 7.21, 11.29], [-2.45, 10.39, 11.29], [-0.37, 9.42, 11.3], [-6.14, 6.23, 11.3], [-2.68, 8.5, 12.58], [-3.83, 11.68, 12.58], [-1.66, 10.61, 13.44], [-0.51, 7.43, 13.44], [-4.61, 5.54, 14.72], [-1.9, 8.72, 14.72], [-3.97, 9.69, 14.72], [-2.54, 6.5, 14.72], [-0.51, 7.43, 16.0], [-1.66, 10.61, 16.0], [-3.83, 11.68, 16.86], [-2.68, 8.5, 16.86], [-4.07, 7.2, 18.14], [-2.44, 10.39, 18.14], [-0.37, 9.42, 18.14], [-6.14, 6.24, 18.14], [-2.68, 8.5, 19.41], [-3.83, 11.68, 19.41], [-1.66, 10.61, 20.28], [-0.51, 7.43, 20.28], [-4.61, 5.53, 21.55], [-1.9, 8.71, 21.55], [-3.97, 9.69, 21.56], [-2.54, 6.5, 21.56], [-0.52, 7.41, 22.86], [-1.65, 10.59, 22.86], [-3.79, 11.69, 23.7], [-2.72, 8.5, 23.7], [-4.02, 7.18, 25.0], [-2.49, 10.37, 24.99], [-0.43, 9.42, 25.06], [-6.07, 6.23, 25.07], [-2.74, 8.53, 26.25], [-3.77, 11.71, 26.26], [2.77, 4.19, 6.58], [-4.94, 7.38, 6.58], [-4.68, 11.93, 7.85], [-6.17, 8.74, 7.85], [0.45, 3.32, 7.8], [-6.95, 6.5, 7.8], [-4.89, 7.42, 9.16], [2.72, 4.24, 9.16], [0.52, 5.33, 10.0], [-7.03, 8.51, 10.0], [0.27, 0.84, 11.29], [1.89, 4.02, 11.29], [-4.71, 9.42, 11.3], [2.54, 6.23, 11.3], [-7.02, 8.5, 12.58], [0.51, 5.31, 12.58], [2.68, 4.24, 13.44], [-4.85, 7.43, 13.44], [-4.61, 11.91, 14.72], [-6.24, 8.72, 14.72], [0.37, 3.32, 14.72], [-6.88, 6.5, 14.72], [-4.85, 7.43, 16.0], [2.68, 4.24, 16.0], [0.51, 5.31, 16.86], [-7.02, 8.5, 16.86], [0.27, 0.83, 18.14], [1.9, 4.02, 18.14], [-4.71, 9.42, 18.14], [2.54, 6.24, 18.14], [-7.02, 8.5, 19.41], [0.51, 5.31, 19.41], [2.68, 4.24, 20.28], [-4.85, 7.43, 20.28], [-4.61, 11.9, 21.55], [-6.24, 8.71, 21.55], [0.37, 3.32, 21.57], [-6.88, 6.5, 21.56], [-4.86, 7.41, 22.86], [2.69, 4.22, 22.86], [0.55, 5.32, 23.7], [-7.06, 8.5, 23.7], [0.31, 0.82, 24.99], [1.85, 4.0, 24.99], [-4.77, 9.43, 25.06], [2.6, 6.23, 25.07], [-7.08, 8.53, 26.25], [0.57, 5.35, 26.24], [-1.57, 4.19, 6.58], [-0.6, 1.01, 6.58], [-0.34, 5.56, 7.85], [-1.83, 2.38, 7.85], [-3.89, 3.32, 7.8], [1.73, 6.5, 7.8], [-0.55, 1.05, 9.16], [-1.62, 4.24, 9.16], [-3.82, 5.33, 10.0], [-2.69, 2.14, 10.0], [0.27, 7.21, 11.29], [-2.45, 4.02, 11.29], [-0.37, 3.05, 11.3], [-1.8, 6.23, 11.3], [-2.68, 2.13, 12.58], [-3.83, 5.31, 12.58], [-1.66, 4.24, 13.44], [-0.51, 1.06, 13.44], [-0.27, 5.54, 14.72], [-1.9, 2.35, 14.72], [-3.97, 3.32, 14.72], [1.8, 6.5, 14.72], [-0.51, 1.06, 16.0], [-1.66, 4.24, 16.0], [-3.83, 5.31, 16.86], [-2.68, 2.13, 16.86], [0.27, 7.2, 18.14], [-2.44, 4.02, 18.14], [-0.37, 3.05, 18.14], [-1.8, 6.24, 18.14], [-2.68, 2.13, 19.41], [-3.83, 5.31, 19.41], [-1.66, 4.24, 20.28], [-0.51, 1.06, 20.28], [-0.27, 5.53, 21.55], [-1.9, 2.35, 21.55], [-3.97, 3.32, 21.56], [1.8, 6.5, 21.56], [-0.52, 1.04, 22.86], [-1.64, 4.23, 22.86], [-3.79, 5.31, 23.7], [-2.72, 2.13, 23.69], [0.31, 7.19, 24.99], [-2.49, 4.0, 24.99], [-0.43, 3.05, 25.06], [-1.74, 6.24, 25.06], [-2.74, 2.16, 26.25], [-3.76, 5.34, 26.26], [-0.63, 6.42, 38.22], [0.03, 7.98, 35.85], [1.09, 6.63, 33.53], [-0.61, 6.47, 31.21], [0.05, 8.04, 28.85], [-0.24, 3.53, 38.22], [0.43, 5.08, 35.85], [1.48, 3.74, 33.53], [-0.21, 3.57, 31.21], [0.47, 5.15, 28.88], [1.74, 8.16, 38.22], [-1.94, 3.34, 35.85], [-0.88, 2.0, 33.53], [1.76, 8.2, 31.21], [-1.9, 3.42, 28.85], [-6.15, 8.74, 38.22], [-5.49, 10.29, 35.85], [-4.43, 8.95, 33.53], [-6.12, 8.78, 31.21], [-5.47, 10.36, 28.83], [0.16, 0.63, 38.22], [0.82, 2.19, 35.85], [-6.8, 7.21, 33.53], [0.18, 0.68, 31.21], [0.84, 2.24, 28.86], [2.13, 5.26, 38.22], [2.79, 6.82, 35.85], [-4.83, 11.85, 33.53], [2.16, 5.31, 31.21], [2.84, 6.88, 28.84], [-3.39, 7.58, 38.22], [-2.73, 9.14, 35.85], [-1.67, 7.79, 33.53], [-3.37, 7.62, 31.21], [-2.7, 9.21, 28.87], [-5.76, 5.84, 38.22], [-5.1, 7.4, 35.85], [-4.04, 6.05, 33.53], [-5.73, 5.89, 31.2], [-5.05, 7.47, 28.82], [-3.79, 10.48, 38.22], [-7.46, 5.66, 35.85], [-2.07, 10.69, 33.53], [-3.77, 10.52, 31.21], [-7.4, 5.73, 28.86], [-3.0, 4.68, 38.22], [-2.34, 6.24, 35.85], [-1.28, 4.9, 33.53], [-2.97, 4.73, 31.21], [-2.28, 6.3, 28.84], [-1.03, 9.32, 38.22], [-4.7, 4.5, 35.85], [-3.64, 3.16, 33.53], [-1.0, 9.37, 31.21], [-4.68, 4.56, 28.85]], "relaxed_positions_A": [[-1.57, 10.56, 6.58], [-0.6, 7.38, 6.58], [-4.68, 5.56, 7.85], [-1.83, 8.74, 7.85], [-3.89, 9.69, 7.8], [-2.61, 6.5, 7.8], [-0.55, 7.42, 9.16], [-1.62, 10.61, 9.16], [-3.82, 11.7, 10.0], [-2.69, 8.51, 10.0], [-4.07, 7.21, 11.29], [-2.45, 10.39, 11.29], [-0.37, 9.42, 11.3], [-6.14, 6.23, 11.3], [-2.68, 8.5, 12.58], [-3.83, 11.68, 12.58], [-1.66, 10.61, 13.44], [-0.51, 7.43, 13.44], [-4.61, 5.54, 14.72], [-1.9, 8.72, 14.72], [-3.97, 9.69, 14.72], [-2.54, 6.5, 14.72], [-0.51, 7.43, 16.0], [-1.66, 10.61, 16.0], [-3.83, 11.68, 16.86], [-2.68, 8.5, 16.86], [-4.07, 7.2, 18.14], [-2.44, 10.39, 18.14], [-0.37, 9.42, 18.14], [-6.14, 6.24, 18.14], [-2.68, 8.5, 19.41], [-3.83, 11.68, 19.41], [-1.66, 10.61, 20.28], [-0.51, 7.43, 20.28], [-4.62, 5.54, 21.55], [-1.89, 8.72, 21.55], [-3.97, 9.69, 21.54], [-2.54, 6.51, 21.54], [-0.53, 7.41, 22.85], [-1.64, 10.6, 22.85], [-3.79, 11.68, 23.67], [-2.73, 8.5, 23.67], [-4.01, 7.18, 24.99], [-2.49, 10.36, 24.98], [-0.43, 9.42, 25.02], [-6.08, 6.23, 25.02], [-2.73, 8.53, 26.21], [-3.77, 11.71, 26.21], [2.77, 4.19, 6.58], [-4.94, 7.38, 6.58], [-4.68, 11.93, 7.85], [-6.17, 8.74, 7.85], [0.45, 3.32, 7.8], [-6.95, 6.5, 7.8], [-4.89, 7.42, 9.16], [2.72, 4.24, 9.16], [0.52, 5.33, 10.0], [-7.03, 8.51, 10.0], [0.27, 0.84, 11.29], [1.89, 4.02, 11.29], [-4.71, 9.42, 11.3], [2.54, 6.23, 11.3], [-7.02, 8.5, 12.58], [0.51, 5.31, 12.58], [2.68, 4.24, 13.44], [-4.85, 7.43, 13.44], [-4.61, 11.91, 14.72], [-6.24, 8.72, 14.72], [0.37, 3.32, 14.72], [-6.88, 6.5, 14.72], [-4.85, 7.43, 16.0], [2.68, 4.24, 16.0], [0.51, 5.31, 16.86], [-7.02, 8.5, 16.86], [0.27, 0.83, 18.14], [1.9, 4.02, 18.14], [-4.71, 9.42, 18.14], [2.54, 6.24, 18.14], [-7.02, 8.5, 19.41], [0.51, 5.31, 19.41], [2.68, 4.24, 20.28], [-4.85, 7.43, 20.28], [-4.62, 11.91, 21.55], [-6.23, 8.72, 21.55], [0.37, 3.32, 21.55], [-6.88, 6.51, 21.55], [-4.87, 7.41, 22.85], [2.7, 4.23, 22.85], [0.55, 5.32, 23.67], [-7.06, 8.5, 23.67], [0.32, 0.8, 24.98], [1.84, 3.99, 24.98], [-4.77, 9.41, 25.03], [2.6, 6.22, 25.03], [-7.08, 8.52, 26.21], [0.55, 5.33, 26.21], [-1.57, 4.19, 6.58], [-0.6, 1.01, 6.58], [-0.34, 5.56, 7.85], [-1.83, 2.38, 7.85], [-3.89, 3.32, 7.8], [1.73, 6.5, 7.8], [-0.55, 1.05, 9.16], [-1.62, 4.24, 9.16], [-3.82, 5.33, 10.0], [-2.69, 2.14, 10.0], [0.27, 7.21, 11.29], [-2.45, 4.02, 11.29], [-0.37, 3.05, 11.3], [-1.8, 6.23, 11.3], [-2.68, 2.13, 12.58], [-3.83, 5.31, 12.58], [-1.66, 4.24, 13.44], [-0.51, 1.06, 13.44], [-0.27, 5.54, 14.72], [-1.9, 2.35, 14.72], [-3.97, 3.32, 14.72], [1.8, 6.5, 14.72], [-0.51, 1.06, 16.0], [-1.66, 4.24, 16.0], [-3.83, 5.31, 16.86], [-2.68, 2.13, 16.86], [0.27, 7.2, 18.14], [-2.44, 4.02, 18.14], [-0.37, 3.05, 18.14], [-1.8, 6.24, 18.14], [-2.68, 2.13, 19.41], [-3.83, 5.31, 19.41], [-1.66, 4.24, 20.28], [-0.51, 1.06, 20.28], [-0.28, 5.54, 21.55], [-1.89, 2.35, 21.55], [-3.97, 3.32, 21.55], [1.8, 6.51, 21.54], [-0.53, 1.04, 22.85], [-1.64, 4.23, 22.85], [-3.79, 5.32, 23.67], [-2.72, 2.13, 23.66], [0.32, 7.18, 24.98], [-2.5, 3.99, 24.98], [-0.43, 3.04, 25.02], [-1.74, 6.23, 25.03], [-2.73, 2.15, 26.21], [-3.78, 5.33, 26.21], [-0.66, 6.39, 38.18], [0.01, 7.95, 35.81], [1.07, 6.6, 33.5], [-0.61, 6.46, 31.2], [0.06, 8.05, 28.86], [-0.26, 3.5, 38.18], [0.4, 5.05, 35.81], [1.46, 3.71, 33.5], [-0.22, 3.56, 31.19], [0.48, 5.17, 28.89], [1.71, 8.13, 38.18], [-1.96, 3.31, 35.81], [-0.91, 1.97, 33.5], [1.75, 8.19, 31.19], [-1.9, 3.43, 28.87], [-6.18, 8.71, 38.18], [-5.52, 10.26, 35.81], [-4.46, 8.92, 33.5], [-6.13, 8.77, 31.19], [-5.46, 10.36, 28.85], [0.13, 0.6, 38.18], [0.8, 2.16, 35.81], [-6.82, 7.18, 33.5], [0.18, 0.66, 31.19], [0.84, 2.26, 28.88], [2.11, 5.23, 38.18], [2.77, 6.79, 35.81], [-4.85, 11.82, 33.5], [2.16, 5.3, 31.19], [2.86, 6.88, 28.85], [-3.42, 7.55, 38.18], [-2.75, 9.1, 35.81], [-1.7, 7.76, 33.5], [-3.37, 7.61, 31.19], [-2.7, 9.22, 28.88], [-5.78, 5.81, 38.18], [-5.12, 7.37, 35.81], [-4.06, 6.02, 33.5], [-5.73, 5.89, 31.19], [-5.04, 7.48, 28.84], [-3.81, 10.45, 38.18], [-7.49, 5.63, 35.81], [-2.09, 10.66, 33.5], [-3.77, 10.51, 31.19], [-7.39, 5.75, 28.88], [-3.02, 4.65, 38.18], [-2.36, 6.21, 35.81], [-1.3, 4.87, 33.5], [-2.98, 4.72, 31.19], [-2.27, 6.3, 28.86], [-1.05, 9.29, 38.18], [-4.73, 4.47, 35.81], [-3.67, 3.13, 33.5], [-1.0, 9.35, 31.19], [-4.67, 4.57, 28.86]], "largest_force_eV_per_A": 0.007}, "notes_on_the_results": {"known_limit": "Against measurements of liquid metals on crystals with a gap, this method's works of separation did worse than predicting no change. They are those of ideal, clean faces, and can be many times the measured ones, above all on diamond, SiC and nitrides. "}, "run_times": ["structure search with the learned potential PET-MAD and D3 (199 atoms): 427 s on 16 vCPUs (AMD EPYC).", "r²SCAN+rVV10 potentials and edges of a bulk crystal in our DFT code (16 atoms): 5 s on 16 vCPUs (AMD EPYC).", "HSE06 band edges of a bulk crystal in our DFT code (16 atoms): 9 s on 16 vCPUs (Intel Xeon).", "r²SCAN+rVV10 relaxation of a slab in our DFT code, 3 runs (55 to 199 atoms): 44 to 779 s each on 16 vCPUs (AMD EPYC).", "r²SCAN+rVV10 single point of a slab in our DFT code (199 atoms): 229 s on 60 vCPUs (AMD EPYC).", "r²SCAN+rVV10 single point of a slab in our DFT code, 2 runs (55 to 144 atoms): 58 to 148 s each on 16 vCPUs (AMD EPYC)."]}